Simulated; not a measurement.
{"formula": "Sr2WN3", "space_group": "P-1", "property": "phonon spectrum", "method": {"name": "harmonic phonons by finite displacements in r²SCAN", "program": "The DFT code for the forces and phonopy 4.13 for the interpolation, with our own scripts for the force constants and sums", "known_error": "In our tests of r²SCAN on insulators without moments, the highest optical frequency at Γ, without any longitudinal shift, was typically 1.3% from the measured one (91 crystals) and the entropy at 298 K 1.2% (62), with nine in ten within about 6 and 4%, but one soft polar mode was 30% too low."}, "notes": ["The force constants are from frozen waves at 8 distinct wavevectors, on a superlattice that is at least 11 Å across.", "The LO–TO splitting is from Born charges and ε∞ found by perturbation theory with r²SCAN.", "The optical frequencies at Γ are without the shift of the longitudinal modes.", "The sums over the modes are given whether or not the crystal survives to each temperature, and leave out anharmonicity and thermal expansion.", "An instability between the calculated wavevectors could be missed, as could a weak one to a uniform strain.", "The Debye temperature is that of a Debye spectrum with the same mean frequency, and can lie far from the usual one, which rests on the sound waves.", "The dispersion's lines are in the reciprocal axes of the conventional cell, and run from Γ up to the wave that doubles the primitive cell. A point with * is interpolated, which is least sure for the lowest branches, and can make a real mode imaginary. At ζ = 0 the longitudinal modes have their shift for that direction.", "Wavevectors q are in the reciprocal axes of the conventional cell.", "The values leave out spin–orbit coupling.", "The remaining notes are on the crystal's structure and ground state.", "The gap in r²SCAN is typically 20 to 30% too narrow, by our tests."], "structure": {"cell": {"a": 5.939, "b": 6.154, "c": 6.884, "alpha": 72.69, "beta": 68.51, "gamma": 63.92}, "sites": [["Sr", "2i", 0.0822, 0.1923, 0.1815], ["Sr", "2i", 0.3457, 0.5648, 0.2892], ["W", "2i", 0.3482, 0.0629, 0.6935], ["N", "2i", 0.0988, 0.3662, 0.7548], ["N", "2i", 0.3129, 0.9036, 0.4917], ["N", "2i", 0.4106, 0.829, 0.9239]], "relaxed_in": "r²SCAN", "starting_structure": "a guess, made by putting other elements into another crystal's structure, and relaxing or resizing it with learned potentials"}, "values": {"has_imaginary_modes": false, "highest_frequency_cm-1": 914, "optical_frequencies_at_gamma_cm-1": [84, 99, 99, 108, 114, 129, 132, 137, 146, 146, 152, 155, 168, 177, 190, 196, 204, 251, 279, 290, 319, 322, 361, 377, 393, 404, 530, 676, 687, 774, 777, 868, 901], "highest_longitudinal_frequency_at_gamma_cm-1": 912, "frequencies_at_zone_boundary_cm-1": {"q = (1/2, 1/2, 0)": [46, 68, 72, 80, 87, 110, 116, 118, 124, 124, 128, 133, 134, 160, 172, 173, 182, 192, 200, 227, 249, 282, 282, 308, 347, 368, 379, 391, 396, 531, 662, 709, 777, 794, 884, 898], "q = (0, 0, 1/2)": [52, 62, 64, 69, 101, 104, 113, 126, 126, 128, 134, 141, 147, 149, 152, 156, 171, 208, 209, 222, 254, 263, 282, 316, 328, 360, 385, 395, 397, 530, 678, 689, 772, 793, 896, 911], "q = (1/2, 0, 1/2)": [59, 66, 79, 86, 93, 100, 106, 114, 119, 121, 126, 138, 141, 160, 160, 168, 179, 185, 199, 226, 255, 289, 291, 299, 353, 358, 371, 389, 411, 531, 662, 709, 782, 811, 877, 903], "q = (0, 1/2, 0)": [60, 62, 82, 87, 105, 107, 113, 122, 125, 128, 135, 139, 146, 155, 157, 159, 171, 189, 195, 208, 252, 255, 275, 326, 348, 366, 373, 379, 406, 531, 680, 687, 791, 834, 879, 908], "q = (1/2, 1/2, 1/2)": [61, 66, 78, 84, 86, 105, 105, 111, 121, 124, 126, 131, 147, 150, 152, 170, 180, 196, 202, 222, 266, 271, 291, 327, 340, 371, 373, 389, 400, 530, 667, 713, 777, 779, 873, 906], "q = (1/2, 0, 0)": [62, 65, 72, 90, 94, 94, 107, 113, 122, 124, 134, 145, 148, 152, 155, 165, 183, 194, 205, 227, 251, 260, 295, 309, 355, 360, 368, 385, 423, 530, 657, 710, 788, 811, 875, 898], "q = (0, 1/2, 1/2)": [65, 78, 82, 83, 101, 102, 107, 113, 116, 117, 132, 141, 143, 152, 159, 164, 176, 185, 189, 213, 261, 272, 284, 316, 345, 361, 365, 386, 391, 531, 684, 690, 783, 824, 872, 911]}, "dispersion_cm-1": {"(ζ, 0, 0)": {"ζ = 0": [0, 0, 0, 84, 99, 102, 108, 120, 129, 132, 137, 146, 151, 154, 166, 177, 186, 190, 196, 209, 261, 282, 290, 319, 323, 365, 377, 400, 404, 530, 676, 697, 777, 800, 879, 901], "ζ = 1/4*": [34, 40, 70, 89, 94, 98, 110, 113, 119, 128, 133, 140, 147, 154, 167, 175, 181, 193, 199, 220, 258, 273, 287, 315, 334, 365, 373, 392, 416, 530, 665, 705, 783, 805, 877, 900], "ζ = 1/2": [62, 65, 72, 90, 94, 94, 107, 113, 122, 124, 134, 145, 148, 152, 155, 165, 183, 194, 205, 227, 251, 260, 295, 309, 355, 360, 368, 385, 423, 530, 657, 710, 788, 811, 875, 898]}, "(0, ζ, 0)": {"ζ = 0": [0, 0, 0, 84, 99, 99, 108, 114, 129, 132, 137, 146, 147, 151, 168, 177, 190, 194, 196, 212, 252, 279, 290, 319, 325, 367, 377, 399, 404, 530, 676, 688, 777, 867, 870, 901], "ζ = 1/4*": [37, 38, 75, 86, 99, 102, 107, 111, 121, 134, 135, 143, 150, 154, 157, 168, 189, 190, 194, 212, 253, 268, 273, 325, 342, 364, 376, 389, 405, 531, 678, 688, 782, 851, 874, 906], "ζ = 1/2": [60, 62, 82, 87, 105, 107, 113, 122, 125, 128, 135, 139, 146, 155, 157, 159, 171, 189, 195, 208, 252, 255, 275, 326, 348, 366, 373, 379, 406, 531, 680, 687, 791, 834, 879, 908]}, "(0, 0, ζ)": {"ζ = 0": [0, 0, 0, 84, 99, 105, 108, 114, 132, 137, 143, 146, 146, 151, 157, 177, 190, 190, 196, 205, 251, 279, 290, 319, 332, 375, 377, 393, 404, 530, 676, 687, 777, 779, 901, 912], "ζ = 1/4*": [25, 35, 65, 76, 94, 101, 111, 118, 131, 134, 140, 142, 149, 153, 156, 165, 171, 191, 210, 225, 252, 271, 283, 318, 330, 365, 384, 395, 399, 530, 677, 688, 773, 788, 899, 912], "ζ = 1/2": [52, 62, 64, 69, 101, 104, 113, 126, 126, 128, 134, 141, 147, 149, 152, 156, 171, 208, 209, 222, 254, 263, 282, 316, 328, 360, 385, 395, 397, 530, 678, 689, 772, 793, 896, 911]}}, "density_of_states": {"bin_width_cm-1": 50, "percent_of_modes": [2, 13, 22, 15, 5, 8, 5, 10, 2, 0, 3, 0, 0, 4, 2, 4, 2, 3, 3]}, "mean_frequency_cm-1": 303, "mean_frequency_by_element_cm-1": {"Sr": 129, "W": 185, "N": 458}, "debye_temperature_of_the_mean_frequency_K": 581, "widest_gap_cm-1": 126, "branch_groups": [{"branches": 29, "range_cm-1": [0, 423], "kinetic_energy_percent": {"Sr": 41, "N": 39, "W": 19}}, {"branches": 1, "range_cm-1": [530, 531], "kinetic_energy_percent": {"N": 93}}, {"branches": 2, "range_cm-1": [657, 717], "kinetic_energy_percent": {"N": 93}}, {"branches": 4, "range_cm-1": [771, 914], "kinetic_energy_percent": {"N": 94}}], "zero_point_energy_meV_per_atom": 56.3, "vibrational_free_energy_meV_per_atom": {"50 K": 56, "100 K": 53, "200 K": 39, "298 K": 16, "600 K": -92, "1000 K": -291}, "vibrational_entropy_J_per_K_mol_atoms": {"50 K": 2.6, "100 K": 8.4, "200 K": 18.6, "298 K": 26.1, "600 K": 41.5, "1000 K": 53.7}, "isochoric_heat_capacity_J_per_K_mol_atoms": {"50 K": 5.4, "100 K": 11.6, "200 K": 17.4, "298 K": 20.2, "600 K": 23.3, "1000 K": 24.3}, "isochoric_specific_heat_at_298_K_J_per_g_K": 0.302, "mean_on_site_force_constant_N_per_m": {"Sr": 98, "W": 689, "N": 224}, "rms_displacement_along_one_axis_at_298_K_Å": {"Sr": 0.09, "W": 0.068, "N": 0.101}, "rms_displacement_along_one_axis_at_0_K_Å": {"Sr": 0.041, "W": 0.028, "N": 0.062}, "rms_displacement_by_axis_at_298_K_Å": {"Sr": {"a": 0.099, "b": 0.084, "c": 0.09}, "W": {"a": 0.071, "b": 0.066, "c": 0.068}, "N": {"a": 0.111, "b": 0.099, "c": 0.1}}}, "ground_state": {"method": "r²SCAN", "program": "dft", "energy_above_hull_meV_per_atom": 31, "magnetic_order": "none"}, "notes_on_the_results": {"notes": ["The zone's boundary is listed only where a wave doubles the cell. The softest mode there has 45% of its kinetic energy on W, 41% on Sr and 14% on N. N moves furthest."]}, "run_times": {"this_property": ["r²SCAN single point, 163 runs: from 7 s (12 atoms, 144 k-points) to 28 s (24 atoms, 72 k-points) on 16 vCPUs (AMD EPYC), summing to 48 min.", "r²SCAN DFPT permittivity and Born charges with their ground state (12 atoms, 120 k-points, further k-points of its own for the field's response): 36 s on 16 vCPUs (AMD EPYC).", "phonopy, phonon spectrum and thermal properties from given force constants (12 atoms): 13 s on 4 vCPUs (Intel Xeon).", "phonopy, phonon density of states from given force constants (12 atoms): 6 s on 4 vCPUs (Intel Xeon).", "phonopy, phonon dispersion from given force constants (12 atoms): 1 s on 4 vCPUs (Intel Xeon).", "Together these used 13 vCPU-hours."]}}